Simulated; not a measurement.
{"formula": "LaCm3O4Cl4", "space_group": "Amm2", "property": "effective masses", "method": {"name": "r²SCAN without spin–orbit coupling or phonons, as the bare bands' conductivity masses, averaged over each edge's carriers at 300 K", "program": "The DFT code and BoltzTraP2 26.3.1"}, "notes": ["A carrier's mass is the harmonic mean over directions.", "The distance to the next band is the least at one k-point, among the states within 0.1 eV of the edge.", "The moments are held in their order, which a real crystal may have lost at 300 K. Another order, even of nearly the same energy, can halve or double a heavy mass.", "Values are capped at 50 mₑ. A heavier mass is only rough, and the interpolation's noise can make it far too light.", "In reality an actinide's 5f bands are much changed by spin–orbit coupling and by correlation, which are left out, so the figures for any edge that is made of them are only a rough guide.", "The remaining notes are on the crystal's structure and ground state.", "Nearly all the compounds of Cm from which the hull is built are copies of like elements' compounds, so a missing competing phase is likelier than usual.", "The gap in r²SCAN is typically 20 to 30% too narrow, by our tests.", "With spin–orbit coupling a gap in r²SCAN is usually too narrow, so it needn't be nearer the real one than the gap without.", "r²SCAN can choose the wrong magnetic order, or give one to a crystal that really has none."], "caution": "Some of these results are doubtful; see the notes after them.", "values": {"electron_mass_mₑ": 1.8, "electron_masses_by_direction_mₑ": {"along a": 1.2, "along b": 2.1, "along c": 3.4}, "electron_density_of_states_mass_mₑ": 1.6, "effective_density_of_conduction_states_at_300_K_per_cm3": 5.1e+19, "distance_to_the_next_conduction_band_of_its_spin_eV": 0.14, "hole_mass_mₑ": 8.8, "hole_masses_by_direction_mₑ": {"along a": 3.5, "along b": 18, "along c": "over 50"}, "hole_density_of_states_mass_mₑ": 8.2, "effective_density_of_valence_states_at_300_K_per_cm3": 5.9e+20, "distance_to_the_next_valence_band_of_its_spin_eV": 0.04}, "structure": {"cell": {"a": 4.023, "b": 8.037, "c": 13.722}, "sites": [["La", "2a", 0, 0, 0], ["Cm", "2a", 0, 0, 0.4953], ["Cm", "4e", 0.5, 0.2501, 0.8231], ["O", "2b", 0.5, 0, 0.4096], ["O", "2b", 0.5, 0, 0.9084], ["O", "4d", 0, 0.2466, 0.4089], ["Cl", "2a", 0, 0, 0.2267], ["Cl", "2a", 0, 0, 0.7259], ["Cl", "4e", 0.5, 0.2458, 0.5958]], "relaxed_in": "r²SCAN", "starting_structure": "a guess, made by putting other elements into another crystal's structure, with its cell estimated from like compounds, by learned potentials and a fit to DFT's volumes"}, "ground_state": {"method": "r²SCAN", "program": "dft", "energy_above_hull_meV_per_atom": 4, "magnetic_order": "antiferromagnetic"}, "notes_on_the_results": {"notes": ["Holes: 3.54 mₑ along a, 18.2 along b and 380 along c, with a harmonic mean of 8.83. Their density-of-states mass, with all bands and valleys, is 8.16 mₑ. At the edge's own wavevector, the next band of its spin lies 0.07 eV lower. Among the states within 0.1 eV of the edge, that vertical distance falls to about 0.04 eV.", "The magnetic cell is twice as large as the crystal's primitive cell. That folds the bands, so the next band can be the same one, brought from another wavevector."], "on_the_method": {"known_error": "We have no test on magnets or on bands as narrow as its holes', whose masses depend strongly on the functional, and whose real carriers often hop as small polarons."}}, "run_times": {"this_property": ["r²SCAN single point with band energies, 7 runs (24 atoms, 144 k-points, spin-polarised): from 3.6 min (bands at 42 k-points) to 7.7 min (bands at 242 k-points) on 16 vCPUs (Intel Xeon), summing to 36 min.", "BoltzTraP2, band interpolation and Boltzmann transport (24 atoms, 42 bands, 303 irreducible k-points): 12 s on 4 vCPUs (AMD EPYC).", "Together these used 9.5 vCPU-hours."]}}